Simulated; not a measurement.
{"reaction": "MoCl5 + SiH(OSiH3)3 → Mo(Si(OSiH3)3)Cl4 + HCl", "site": "SiH(OSiH3)3 stands for a hydride. The surface is silica.", "what": "Exchange. It breaks Mo–Cl and H–Si, and makes Mo–Si and H–Cl.", "about": "In area-selective deposition, unwanted growth often starts at a few sites or flaws of the surface that should stay bare. This is one first reaction at such a site, of a precursor, a fragment of one, an inhibitor, a co-reactant or a by-product. The second reactant is a small molecule that stands for one site of a surface, and its other groups only cap the bonds that would go on into the solid. It's free in the gas, so it lacks the solid's stiffness, crowding and neighbouring sites, and a cap that bends round and binds can set a value or a trend. Each molecule is taken as a monomer, though some dimerise, as many of Al's do. The entropies and rates are those of two free molecules, so they don't give a chance of sticking to a surface. The reaction was listed by rule, so the same pair may react faster in another way, and its molecules may never have been made. A complex may be held by a cap, and needn't be the lowest. Formulas show which atoms were joined at the start, and no multiple bonds.", "method": {"program": "PySCF 2.15.1, in Gaussian basis sets with density fitting. Elements beyond Kr have scalar-relativistic core potentials, and lighter ones no relativity.", "search": "The learned potential OrbMol-v2 searched each molecule's shapes, conformers and spins. It sought the path from random guesses with the bonds half made, and by drawing the free molecules together, and followed each saddle down on both sides. Isomers of one complex are taken to interconvert freely.", "structures": "The lowest few forms of each molecule and the lowest path's saddles were relaxed in ωB97X-D3(BJ), in def2-TZVP with def2-SVP on C and H. So were that path's intermediates, and the reactants' complex and the deepest one where the potential binds them by over 34 kJ/mol, in one whole spin. That functional also gave the harmonic vibrations (by finite differences), the dipoles, the Mayer bond orders and the Hirshfeld charges, whose free atoms are spherical, spin-restricted Hartree–Fock ones.", "energies": "Single points on those structures in def2-TZVPD, with no counterpoise correction. ωB97M-V is the main method, and each molecule has the spin that is lowest in it. Open shells are unrestricted, and so is a singlet saddle, pair's complex or molecule with a partly filled d shell, where ωB97X-D3(BJ) finds that lower. Those states were tested for stability only in that functional, from which the others start. The d⁰ molecules of Cr, Ru and Os were tested too, unless a doubt says otherwise, but are taken as open shells only where all four functionals prefer that by 8 kJ/mol or more, since exact exchange favours it. Other singlet molecules are restricted and untested. r²SCAN has no exact exchange, and usually puts barriers too low. Spin–orbit coupling is left out, but for the levels of free O, OH and halogen atoms, which are from separate first-order PBE0 runs in our DFT code.", "thermal_terms": "Ideal gases at 1 bar, of rigid rotors with unscaled harmonic vibrations, each in one conformer. The entropy of modes under about 100 cm⁻¹ is damped by Grimme's formula. All the methods share these terms.", "rates": "Transition-state theory from the free reactants over each saddle, with Eckart's tunnelling. That is in series with their meeting, as hard spheres 5 Å across, and with the products' parting, by detailed balance with such a meeting (or for a single product, with its falling apart at kT/h). They're forward rates, in the limit of high pressure, with any complex in a steady state. An error of 10 kJ/mol changes one eightfold at 300 °C. The shared entropies' error can be tenfold too, and isn't in the spread."}, "known_errors": ["Against measurements on small molecules, ωB97M-V missed three of our five marks. Its reaction enthalpies are off by 7 kJ/mol on average (8%) in 27 cases with no transition metal, which passed, and by 20 (24%) in 14 with one, which missed. Its 16 rates of abstraction are off threefold on average, which passed. Its 12 other rates are off twentyfold, and their changes between like cases by 106%, which missed. The worst are its only two of transition metals: Ti(NMe2)4 with NH3 is ten million times too slow, for no known reason, and Fe(CO)4 with H2, which changes spin, 20,000 times too fast. Its 20 activation energies are off by 7 kJ/mol (42%), which missed. In that order CCSD(T), which lacks that Ti case, is off by 6%, 16%, elevenfold, eightfold and 21%. Four more cases have no calculated rate. Nearly all the rates are of silanes and germanes, and none is of Mo, W, Ru, Rh or Ir, nor of an exchange between centres, a silylation, an addition to an oxo or a transfer of O.", "In 47 random cases with a rate, most of them small, a separate search from other random starts gave one over ten times higher in 1 (2%), by 300,000 times, and over ten times lower in 2.", "DFT refines only the potential's lowest saddle for a stage, unless that fails. ", "No site's model was checked against a measurement on a surface. So a small difference between two sites may be chance."], "molecules": {"MoCl5": {"spin": "doublet", "reacting_bonds": ["Mo–Cl 2.28 Å, order 1.13"], "charges_e": ["Mo +0.65"], "dipole_D": 1.23, "symmetry_number": 2}, "SiH(OSiH3)3": {"spin": "singlet", "reacting_bonds": ["H–Si 1.47 Å, order 0.97"], "dipole_D": 0.9, "symmetry_number": 3}, "Mo(Si(OSiH3)3)Cl4": {"spin": "doublet", "reacting_bonds": ["Mo–Si 2.48 Å, order 0.85"], "charges_e": ["Mo +0.53"], "dipole_D": 3.85, "symmetry_number": 1}, "HCl": {"spin": "singlet", "reacting_bonds": ["H–Cl 1.28 Å, order 0.99"], "dipole_D": 1.26, "symmetry_number": 1}}, "reaction_enthalpy_at_298_K_kJ_mol": {"ωB97M-V": 6.3, "PW6B95-D3(BJ)": 12.8, "PBE0-D3(BJ)": 19.0, "r²SCAN-D4": 44.8, "range": "38.5 kJ/mol, 186% of their mean size", "signs": "agree"}, "of_which_zero_point_kJ_mol": -3.4, "reaction_entropy_at_298_K_J_mol_K": -51.2, "ωB97M-V_reaction_free_energy_at_1_bar_kJ_mol": {"100 °C": 25.1, "200 °C": 29.3, "300 °C": 33.3, "400 °C": 37.0}, "paths": [{"whole_spin": "doublet", "tries": 200, "path": "The lowest found. A lower one may exist.", "stages": [{"imaginary_mode_cm-1": "386i", "enthalpy_over_the_free_reactants_at_298_K_kJ_mol": {"ωB97M-V": 53.7, "PW6B95-D3(BJ)": 45.9, "PBE0-D3(BJ)": 49.0, "r²SCAN-D4": 58.2, "range": "12.3 kJ/mol, 24% of their mean size", "signs": "agree"}, "of_which_zero_point_kJ_mol": -2.7, "entropy_at_298_K_J_mol_K": -212.7, "parting": ["Mo–Cl 2.66 Å, order 0.61", "H–Si 1.82 Å, order 0.25"], "forming": ["Mo–Si 2.65 Å, order 0.62", "H–Cl 1.50 Å, order 0.45"], "other_bonds_between_the_two": ["Mo–H 1.94 Å, order 0.21", "Mo–O 2.40 Å, order 0.18"], "charge_on_the_first_reactants_atoms_e": -0.12, "spin_on_them": 1.06, "structure_Å": "Mo 0.00 0.00 0.00; Cl -0.33 -0.90 2.09; Cl 0.72 1.60 -1.47; Cl -2.12 1.54 0.46; Cl -1.60 -1.01 -1.17; Cl 1.52 -1.58 -0.65; Si 0.98 4.56 0.00; H 1.99 4.44 -1.07; H -0.40 4.47 -0.55; H 1.16 5.83 0.73; O 1.21 3.35 1.12; Si 0.96 1.87 1.61; H -0.69 1.56 0.92; O 0.71 1.89 3.19; Si 0.68 1.01 4.59; H 1.61 -0.14 4.47; H 1.15 1.92 5.66; H -0.70 0.56 4.87; O 2.00 0.74 1.09; Si 3.32 -0.19 1.57; H 3.96 0.63 2.63; H 4.23 -0.35 0.42; H 2.85 -1.47 2.13"}], "lowest_complexes_found": [{"what": "the reactants' complex", "enthalpy_over_the_free_reactants_at_298_K_kJ_mol": {"ωB97M-V": -43.4, "PW6B95-D3(BJ)": -49.8, "PBE0-D3(BJ)": -41.7, "r²SCAN-D4": -36.2, "range": "13.6 kJ/mol, 32% of their mean size", "signs": "agree"}, "entropy_at_298_K_J_mol_K": -204.4, "parting": ["Mo–Cl 2.25 Å, order 1.18", "H–Si 1.46 Å, order 0.99"], "forming": ["Mo–Si 3.45 Å, order 0.00", "H–Cl 2.86 Å, order 0.00"], "other_bonds_between_the_two": ["Mo–O 2.27 Å, order 0.24"], "charge_on_the_first_reactants_atoms_e": 0.01, "spin_on_them": 0.98}]}], "rates": {"°C": [100, 200, 300, 400], "log10_rate_constant_cm3_per_molecule_and_s": {"ωB97M-V": [-24.9, -23.1, -21.8, -20.9], "PW6B95-D3(BJ)": [-23.8, -22.2, -21.1, -20.3], "PBE0-D3(BJ)": [-24.3, -22.6, -21.4, -20.5], "r²SCAN-D4": [-25.6, -23.6, -22.2, -21.2], "range": [1.8, 1.4, 1.1, 0.9]}, "ωB97M-V_log10_chance_per_collision": [-15.3, -13.5, -12.2, -11.3], "ωB97M-V_limited_at_300_°C_by": "a saddle", "ωB97M-V_tunnelling_factor_at_the_highest_saddle": [1.1, 1.1, 1.0, 1.0]}, "doubts": ["Some of these results are doubtful; see the notes after them."], "notes_on_the_results": {"doubts": ["In the product the new group has bent back and binds the metal again (Mo–O 2.39 Å, order 0.19), which lowers its enthalpy and entropy. A surface may not allow that, unless it's by a neighbouring group of the site itself.", "The highest saddle is also held by another of the model's groups (Mo–O 2.40 Å, order 0.18). Unless that is a neighbouring group of the site itself, a surface may not offer it, so the saddle may lie too low."]}, "run_times": ["search over shapes, conformers and spins, with the learned potential OrbMol-v2, 4 runs (2 to 21 atoms): 10 to 165 s each on 4 vCPUs (AMD EPYC, Intel Xeon).", "ωB97X-D3(BJ) relaxations and vibrations, and single points in four functionals, in PySCF (6 atoms): 1,621 s on 16 vCPUs (AMD EPYC).", "ωB97X-D3(BJ) relaxations and vibrations, and single points in four functionals, in PySCF (17 atoms): 1,118 s on 8 vCPUs (AMD EPYC).", "ωB97X-D3(BJ) relaxations and vibrations, and single points in four functionals, in PySCF (21 atoms): 7,207 s on 32 vCPUs (Intel Xeon).", "ωB97X-D3(BJ) relaxations and vibrations, and single points in four functionals, in PySCF (2 atoms): 8 s on 4 vCPUs (AMD EPYC).", "search for a reaction's path, with the learned potential OrbMol-v2, 2 runs (23 atoms): 411 to 847 s each on 16 vCPUs (AMD EPYC, Intel Xeon).", "ωB97X-D3(BJ) saddle search and vibrations, and single points in four functionals, in PySCF (23 atoms): 10,577 s on 32 vCPUs (AMD EPYC).", "ωB97X-D3(BJ) relaxation of a complex, its vibrations, and single points in four functionals, in PySCF (23 atoms): 11,239 s on 32 vCPUs (Intel Xeon)."]}